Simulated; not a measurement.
{"series": "Wet etching by HF₂⁻, with 6 further water molecules: Si–SiH₃, with H or OH on the centre", "what_changes": "the number of OH groups on the centre", "about": "These values are gathered from the members' own records, and the series may have further members that aren't given here. A pair of members is compared in the methods that have both. The methods disagree on it if two put it in opposite orders, each by more than any stated margin, and it's otherwise too close to tell if one is within that margin. Signs are counted likewise. A percentage is null where the mean size is within the margin. Agreement between methods doesn't show that they're right.", "quantities": [{"quantity": "the free-energy barrier at 25 °C, in kJ/mol, as the largest rise from the separate reactants, their complex or an intermediate", "methods_and_checks": ["Each cluster is a free molecule, whose name gives the bond that breaks after a dash, or as atoms 1 and 2 of its SMILES, and one step's rate isn't a film's etch rate. The functionals' values are def2-TZVPD single points by PySCF 2.15.1, in SMD water unless another continuum is named, on B3LYP-D4's structures, which a learned potential proposed, and with B3LYP-D4's vibrations. Any CCSD(T) is Psi4 1.11's DLPNO, with MP2's correction to the basis limit and ωB97M-V's solvation. The separate reactants are the cluster alone, and the etchant with its waters, each at 1 mol/L but for water, which is pure. Every method's barrier is along the path whose top is the lowest found by ωB97M-V, though it may start from a minimum beside that path, and every method's highest free energy is on that same path, which needn't be the lowest by the other methods. These calculations missed their check against measurements. ωB97M-V's barriers are 13 kJ/mol (17%) off on average for molecules in water, and order 49 of 53 clearly different pairs rightly, but its differences are about as far off as the measured ones are large. Against films' etch rates it's 27 kJ/mol (30%) off for Si, Ge and their compounds, and 44 (54%) too low for metals' oxides. It orders only 24 of 35 clear pairs of films rightly, and wrongly makes nitride faster than silica in dilute HF, and Ge slower than Si in H₂O₂."], "members": [{"member": "SiH₃–SiH₃", "note": "Direct.", "ωB97M-V": 103.9, "PBE0-D3(BJ)": 104.0, "r²SCAN-D4": 100.2, "LC-ωPBE-D3(BJ)": 112.5, "ωB97M-V in C-PCM": 106.6}, {"member": "Si(OH)₃–SiH₃", "note": "Associative.", "ωB97M-V": 63.4, "PBE0-D3(BJ)": 61.7, "r²SCAN-D4": 58.7, "LC-ωPBE-D3(BJ)": 80.6, "ωB97M-V in C-PCM": 65.2}], "agreement": {"margin": 4.0, "all methods": {"on_each_member's_sign": {"agree": 2, "disagree": 0}, "on_each_pair's_order": {"agree": 1, "disagree": 0}}, "PBE0-D3(BJ) against ωB97M-V": {"on_each_member's_sign": {"agree": 2, "disagree": 0}, "on_each_pair's_order": {"agree": 1, "disagree": 0}, "mean_difference": -0.8, "mean_absolute_difference_as_percent_of_the_mean_size": 1.1, "mean_absolute_difference_in_changes_between_members_as_percent_of_their_mean_size": 4.4}, "r²SCAN-D4 against ωB97M-V": {"on_each_member's_sign": {"agree": 2, "disagree": 0}, "on_each_pair's_order": {"agree": 1, "disagree": 0}, "mean_difference": -4.2, "mean_absolute_difference_as_percent_of_the_mean_size": 5.0, "mean_absolute_difference_in_changes_between_members_as_percent_of_their_mean_size": 2.5}, "LC-ωPBE-D3(BJ) against ωB97M-V": {"on_each_member's_sign": {"agree": 2, "disagree": 0}, "on_each_pair's_order": {"agree": 1, "disagree": 0}, "mean_difference": 12.9, "mean_absolute_difference_as_percent_of_the_mean_size": 15.4, "mean_absolute_difference_in_changes_between_members_as_percent_of_their_mean_size": 21.2}, "ωB97M-V in C-PCM against ωB97M-V": {"on_each_member's_sign": {"agree": 2, "disagree": 0}, "on_each_pair's_order": {"agree": 1, "disagree": 0}, "mean_difference": 2.25, "mean_absolute_difference_as_percent_of_the_mean_size": 2.7, "mean_absolute_difference_in_changes_between_members_as_percent_of_their_mean_size": 2.2}}}, {"quantity": "the path's highest free energy above the separate reactants at 25 °C, in kJ/mol", "methods_and_checks": ["Each cluster is a free molecule, whose name gives the bond that breaks after a dash, or as atoms 1 and 2 of its SMILES, and one step's rate isn't a film's etch rate. The functionals' values are def2-TZVPD single points by PySCF 2.15.1, in SMD water unless another continuum is named, on B3LYP-D4's structures, which a learned potential proposed, and with B3LYP-D4's vibrations. Any CCSD(T) is Psi4 1.11's DLPNO, with MP2's correction to the basis limit and ωB97M-V's solvation. The separate reactants are the cluster alone, and the etchant with its waters, each at 1 mol/L but for water, which is pure. Every method's barrier is along the path whose top is the lowest found by ωB97M-V, though it may start from a minimum beside that path, and every method's highest free energy is on that same path, which needn't be the lowest by the other methods. These calculations missed their check against measurements. ωB97M-V's barriers are 13 kJ/mol (17%) off on average for molecules in water, and order 49 of 53 clearly different pairs rightly, but its differences are about as far off as the measured ones are large. Against films' etch rates it's 27 kJ/mol (30%) off for Si, Ge and their compounds, and 44 (54%) too low for metals' oxides. It orders only 24 of 35 clear pairs of films rightly, and wrongly makes nitride faster than silica in dilute HF, and Ge slower than Si in H₂O₂."], "members": [{"member": "SiH₃–SiH₃", "ωB97M-V": 103.9, "PBE0-D3(BJ)": 104.0, "r²SCAN-D4": 100.2, "LC-ωPBE-D3(BJ)": 112.5, "ωB97M-V in C-PCM": 106.6}, {"member": "Si(OH)₃–SiH₃", "ωB97M-V": 63.4, "PBE0-D3(BJ)": 61.7, "r²SCAN-D4": 58.7, "LC-ωPBE-D3(BJ)": 80.6, "ωB97M-V in C-PCM": 65.2}], "agreement": {"margin": 4.0, "all methods": {"on_each_member's_sign": {"agree": 2, "disagree": 0}, "on_each_pair's_order": {"agree": 1, "disagree": 0}}, "PBE0-D3(BJ) against ωB97M-V": {"on_each_member's_sign": {"agree": 2, "disagree": 0}, "on_each_pair's_order": {"agree": 1, "disagree": 0}, "mean_difference": -0.8, "mean_absolute_difference_as_percent_of_the_mean_size": 1.1, "mean_absolute_difference_in_changes_between_members_as_percent_of_their_mean_size": 4.4}, "r²SCAN-D4 against ωB97M-V": {"on_each_member's_sign": {"agree": 2, "disagree": 0}, "on_each_pair's_order": {"agree": 1, "disagree": 0}, "mean_difference": -4.2, "mean_absolute_difference_as_percent_of_the_mean_size": 5.0, "mean_absolute_difference_in_changes_between_members_as_percent_of_their_mean_size": 2.5}, "LC-ωPBE-D3(BJ) against ωB97M-V": {"on_each_member's_sign": {"agree": 2, "disagree": 0}, "on_each_pair's_order": {"agree": 1, "disagree": 0}, "mean_difference": 12.9, "mean_absolute_difference_as_percent_of_the_mean_size": 15.4, "mean_absolute_difference_in_changes_between_members_as_percent_of_their_mean_size": 21.2}, "ωB97M-V in C-PCM against ωB97M-V": {"on_each_member's_sign": {"agree": 2, "disagree": 0}, "on_each_pair's_order": {"agree": 1, "disagree": 0}, "mean_difference": 2.25, "mean_absolute_difference_as_percent_of_the_mean_size": 2.7, "mean_absolute_difference_in_changes_between_members_as_percent_of_their_mean_size": 2.2}}}]}